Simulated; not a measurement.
{"series": "O replaced by 2 X (0.8 per nm², or 1/9 for each (1×1) cell of the unreconstructed face), on bare hexagonal La₂O₃(0001)", "what_changes": "the halogen X", "about": "These values are gathered from the members' own records, and the series may have further members that aren't given here. A pair of members is compared in the methods that have both. The methods disagree on it if two put it in opposite orders, each by more than any stated margin, and it's otherwise too close to tell if one is within that margin. Signs are counted likewise. A percentage is null where the mean size is within the margin. Agreement between methods doesn't show that they're right.", "quantities": [{"quantity": "the mean energy of O(surface) + 2 HX(g) → 2 X(surface) + H₂O(g), in eV", "methods_and_checks": ["r²SCAN+rVV10, on the lowest structures that a search on learned potentials and DFT's relaxations found. A mean or a change counts from the starting surface. RPBE, rev-vdW-DF2 and HSE06 are single points on the r²SCAN+rVV10 structures and lattice, and of those only rev-vdW-DF2 has dispersion. The cell keeps the untreated lattice, so a modified layer can be strained. Energies have no zero-point, thermal or spin–orbit terms, and none is a barrier. These values haven't been checked against measurements."], "members": [{"member": "F", "note": "The added atoms lie on the surface, and break none of its back bonds. New bonds among the surface's own atoms: 1 La–O.", "r²SCAN+rVV10": -2.46, "RPBE": -1.89, "rev-vdW-DF2": -2.19, "HSE06": -2.31}, {"member": "Cl", "note": "The added atoms lie on the surface, and break none of its back bonds. New bonds among the surface's own atoms: 2 La–O.", "r²SCAN+rVV10": -2.68, "RPBE": -1.76, "rev-vdW-DF2": -2.32, "HSE06": -2.54}, {"member": "Br", "note": "The added atoms lie on the surface, and break none of its back bonds. New bonds among the surface's own atoms: 2 La–O.", "r²SCAN+rVV10": -2.85, "RPBE": -1.82, "rev-vdW-DF2": -2.42, "HSE06": -2.67}], "agreement": {"margin": 0.03, "all methods": {"on_each_member's_sign": {"agree": 3, "disagree": 0}, "on_each_pair's_order": {"agree": 1, "disagree": 2}}, "RPBE against r²SCAN+rVV10": {"on_each_member's_sign": {"agree": 3, "disagree": 0}, "on_each_pair's_order": {"agree": 1, "disagree": 2}, "mean_difference": 0.84, "mean_absolute_difference_as_percent_of_the_mean_size": 31.5, "mean_absolute_difference_in_changes_between_members_as_percent_of_their_mean_size": 117.9}, "rev-vdW-DF2 against r²SCAN+rVV10": {"on_each_member's_sign": {"agree": 3, "disagree": 0}, "on_each_pair's_order": {"agree": 3, "disagree": 0}, "mean_difference": 0.353, "mean_absolute_difference_as_percent_of_the_mean_size": 13.3, "mean_absolute_difference_in_changes_between_members_as_percent_of_their_mean_size": 41.0}, "HSE06 against r²SCAN+rVV10": {"on_each_member's_sign": {"agree": 3, "disagree": 0}, "on_each_pair's_order": {"agree": 3, "disagree": 0}, "mean_difference": 0.157, "mean_absolute_difference_as_percent_of_the_mean_size": 5.9, "mean_absolute_difference_in_changes_between_members_as_percent_of_their_mean_size": 10.3}}}, {"quantity": "the rise of the vacuum level over the slab's inside, in eV", "methods_and_checks": ["r²SCAN+rVV10, on the lowest structures that a search on learned potentials and DFT's relaxations found. A mean or a change counts from the starting surface. RPBE, rev-vdW-DF2 and HSE06 are single points on the r²SCAN+rVV10 structures and lattice, and of those only rev-vdW-DF2 has dispersion. The cell keeps the untreated lattice, so a modified layer can be strained. Energies have no zero-point, thermal or spin–orbit terms, and none is a barrier. These values haven't been checked against measurements."], "members": [{"member": "F", "r²SCAN+rVV10": 0.03, "RPBE": 0.04, "rev-vdW-DF2": 0.03, "HSE06": 0.03}, {"member": "Cl", "r²SCAN+rVV10": 0.66, "RPBE": 0.67, "rev-vdW-DF2": 0.62, "HSE06": 0.66}, {"member": "Br", "r²SCAN+rVV10": 0.82, "RPBE": 0.82, "rev-vdW-DF2": 0.76, "HSE06": 0.82}], "agreement": {"margin": 0.03, "all methods": {"on_each_member's_sign": {"agree": 2, "disagree": 0, "too_close_to_tell": 1}, "on_each_pair's_order": {"agree": 3, "disagree": 0}}, "RPBE against r²SCAN+rVV10": {"on_each_member's_sign": {"agree": 2, "disagree": 0, "too_close_to_tell": 1}, "on_each_pair's_order": {"agree": 3, "disagree": 0}, "mean_difference": 0.00667, "mean_absolute_difference_as_percent_of_the_mean_size": 1.3, "mean_absolute_difference_in_changes_between_members_as_percent_of_their_mean_size": 1.3}, "rev-vdW-DF2 against r²SCAN+rVV10": {"on_each_member's_sign": {"agree": 2, "disagree": 0, "too_close_to_tell": 1}, "on_each_pair's_order": {"agree": 3, "disagree": 0}, "mean_difference": -0.0333, "mean_absolute_difference_as_percent_of_the_mean_size": 6.6, "mean_absolute_difference_in_changes_between_members_as_percent_of_their_mean_size": 7.6}, "HSE06 against r²SCAN+rVV10": {"on_each_member's_sign": {"agree": 2, "disagree": 0, "too_close_to_tell": 1}, "on_each_pair's_order": {"agree": 3, "disagree": 0}, "mean_difference": 0.0, "mean_absolute_difference_as_percent_of_the_mean_size": 0.0, "mean_absolute_difference_in_changes_between_members_as_percent_of_their_mean_size": 0.0}}}]}